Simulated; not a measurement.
{"series": "Pairs of Cl on a site of O with a defect on a site of Cu in cuprite Cu2O, at the charge 0", "what_changes": "the partner", "about": "These values are gathered from the members' own records, and the series may have further members that aren't given here. A pair of members is compared in the methods that have both. The methods disagree on it if two put it in opposite orders, each by more than any stated margin, and it's otherwise too close to tell if one is within that margin. Signs are counted likewise. A percentage is null where the mean size is within the margin. Agreement between methods doesn't show that they're right.", "quantities": [{"quantity": "the relaxation volume, in Å³", "methods_and_checks": ["Plane-wave PAW DFT, from supercells' stresses, with each method on its own lattice. Against measurements, and as a share of their mean size, HSE06 missed the volumes of 12 dopants in Si, Ge, GaAs and diamond by 20% on average, the pressure shifts of 16 levels in Si, Ge, GaAs and InP by 19%, and the traceless dipoles of 6 defects in Si and diamond by 26%, with every clear sign right. Most of those levels' shifts are largely the band's own. No other host was checked, and so no oxide or nitride."], "members": [{"member": "Zn on a site of Cu", "HSE06": 7.7, "DD-r²SCAN": 4.3, "HSEsol": 5.2}, {"member": "a vacancy of Cu", "HSE06": 4.5, "DD-r²SCAN": 1.5, "r²SCAN": -0.3}], "agreement": {"margin": 0.7, "all methods": {"on_each_member's_sign": {"agree": 1, "disagree": 0, "too_close_to_tell": 1}, "on_each_pair's_order": {"agree": 1, "disagree": 0}}, "DD-r²SCAN against HSE06": {"on_each_member's_sign": {"agree": 2, "disagree": 0}, "on_each_pair's_order": {"agree": 1, "disagree": 0}, "mean_difference": -3.2, "mean_absolute_difference_as_percent_of_the_mean_size": 52.5, "mean_absolute_difference_in_changes_between_members_as_percent_of_their_mean_size": 12.5}}}]}